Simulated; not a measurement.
{"material": "perovskite BaTiO₃ with 4 Na for Ba and 4 Nb for Ti in 8 formula units, with its cations in a quasi-random order, stress-free", "wanted": "its energy against competing phases", "series": ["perovskite ATiO₃ with 4 Na for A and 4 Nb for Ti in 8 formula units, with its cations in a quasi-random order, stress-free: A changes", "perovskite BaTiO₃ with 4 Na for Ba and 4 M for Ti in 8 formula units, with its cations in a quasi-random order, stress-free: M changes", "perovskite BaTiO₃ with 4 Na for Ba in 8 formula units, made neutral, with its cations in a quasi-random order, stress-free: what makes it neutral changes", "perovskite BaTiO₃ with 4 M for Ba and 4 Nb for Ti in 8 formula units, with its cations in a quasi-random order, stress-free: M changes", "perovskite BaTiO₃ with n times 1 Na for Ba and 1 Nb for Ti, with its cations in a quasi-random order, stress-free: the share changes"], "method": "Plane-wave PAW DFT in VASP 6.6.1 (a patched build, r10), at 0 K and without spin, in a neutral periodic cell, Ba₄Na₄Ti₄Nb₄O₂₄. It has a cutoff of 600 eV, mostly the GW potentials, a correction for Pulay stress, and 8 k-points, moved a quarter of a step off Γ. Its cations' order is the one in that cell whose pair correlations are nearest to a random alloy's. The learned potential PET-MAD searched for distortions from 34 shaken starts, and PBEsol relaxed its lowest 3 minima and went on from the lowest. As the cell repeats, its added Na and Nb atoms form an endless network of sites under 4 Å apart. Each functional relaxed the atoms and the lattice itself, and went on downhill wherever a vibration at Γ was unstable, alone or with a strain, whose stiffness was taken from the learned potential. So only distortions with this cell's period were tried. Each other phase has its own search and relaxations, in a cell and on a k-mesh of its own. HSE06's energies are for the r²SCAN+rVV10 structures, as PBEsol's on a fine k-mesh plus the hybrid's change from it on a coarse one.", "definitions": "A formula unit is that of the undoped host, BaTiO₃, with its share of any added or missing atoms. Energies have no zero-point or thermal part, and no surfaces. A cell's framework is the bonds of the cations on Ti's sites, up to 1.3 times each one's mean length. The cell counts as its phase while it keeps most of the ideal framework's bonds, gains few others, and keeps roughly its shape, so it may be tilted, distorted, or rebuilt around a dopant. Coordinations are Hoppe's effective ones. Other compounds of these elements, which weren't tried, may lie lower.", "known_errors": ["These energies have no check against measurements for such oxides.", "In four cases, finer k-meshes moved these energies by up to 1.5 meV per formula unit (6% of that difference), and HSE06's by up to 4 meV (1% of that one).", "A doped cell is one arrangement, and not an average over them. So the arrangement, and the cell's shape, can decide the sign of a change, and of a trend with the share.", "The learned potential slightly favours polar forms. Of the first 135 cells that were searched again from another seed, two ended lower, by 1 and 4 meV per formula unit. "], "a_formula_unit_could_split_into": {"perovskite BaTiO₃": 0.5, "perovskite NaNbO₃": 0.5}, "its energy over the compounds into which it could split, in meV per formula unit": {"r²SCAN+rVV10": 144.2, "PBEsol": 88.8, "LDA": 118.0, "HSE06": 95.9, "methods_agree_on_the_sign": "yes"}, "each_phase_in_r²SCAN+rVV10": {"perovskite": {"space_group": "Cc", "a_b_c_A": [3.994, 3.994, 3.958], "volume_per_formula_unit_A3": 63.14, "mean_bond_A_and_coordination": {"Ba": [2.812, 11.9], "Na": [2.707, 9.4], "Ti": [1.937, 5.1], "Nb": [1.972, 5.6]}, "framework's_bonds": {"ideal": 48, "lost": 0, "new": 0}, "largest_shift_from_an_ideal_site_A": 0.42, "HSE06_gap_eV": 3.18}, "perovskite BaTiO₃": {"space_group": "R3m", "a_b_c_A": [4.005, 4.005, 4.007], "volume_per_formula_unit_A3": 64.27, "mean_bond_A_and_coordination": {"Ba": [2.829, 11.9], "Ti": [1.952, 5.1]}, "framework's_bonds": {"ideal": 24, "lost": 0, "new": 0}, "largest_shift_from_an_ideal_site_A": 0.19, "HSE06_gap_eV": 3.87}, "perovskite NaNbO₃": {"space_group": "Cc", "a_b_c_A": [3.897, 3.897, 3.894], "volume_per_formula_unit_A3": 59.13, "mean_bond_A_and_coordination": {"Na": [2.442, 6.3], "Nb": [1.959, 5.4]}, "framework's_bonds": {"ideal": 24, "lost": 0, "new": 0}, "largest_shift_from_an_ideal_site_A": 0.4, "HSE06_gap_eV": 4.3}}, "run_times": ["a search with the learned potential PET-MAD, 3 runs (20 to 40 atoms): 81 to 220 s each on 16 vCPUs (AMD EPYC, Intel Xeon).", "PBEsol relaxation in VASP, 4 runs (40 atoms): 222 to 707 s each on 32 vCPUs (AMD EPYC, Intel Xeon).", "PBEsol forces on displaced atoms in VASP, 7 runs (40 atoms): 1,148 to 2,995 s each on 32 vCPUs (AMD EPYC, Intel Xeon).", "r²SCAN+rVV10 relaxation in VASP, 3 runs (40 atoms): 1,207 to 2,269 s each on 32 vCPUs (AMD EPYC).", "PBEsol permittivity and Born charges by perturbation theory in VASP, 2 runs (40 atoms): 2,465 to 3,492 s each on 32 vCPUs (AMD EPYC, Intel Xeon).", "r²SCAN+rVV10 forces on displaced atoms in VASP, 8 runs (40 atoms): 926 to 1,573 s each on 32 vCPUs (AMD EPYC).", "r²SCAN+rVV10 forces on a crystal that slides across the grid in VASP, 7 runs (20 to 40 atoms): 368 to 1,961 s each on 16 vCPUs (AMD EPYC, Intel Xeon).", "r²SCAN+rVV10 relaxation under constant forces in VASP, 7 runs (40 atoms): 1,232 to 2,622 s each on 32 vCPUs (AMD EPYC, Intel Xeon).", "r²SCAN+rVV10 levels on a fine mesh in VASP (40 atoms): 754 s on 32 vCPUs (Intel Xeon).", "PBEsol relaxation under constant forces in VASP, 3 runs (40 atoms): 356 to 1,218 s each on 32 vCPUs (Intel Xeon).", "PBEsol levels on a fine mesh in VASP, 2 runs (40 atoms): 433 to 795 s each on 32 vCPUs (AMD EPYC, Intel Xeon).", "LDA relaxation in VASP (40 atoms): 449 s on 32 vCPUs (Intel Xeon).", "LDA forces on displaced atoms in VASP, 3 runs (40 atoms): 308 to 1,593 s each on 32 vCPUs (AMD EPYC).", "LDA permittivity and Born charges by perturbation theory in VASP (40 atoms): 2,383 s on 32 vCPUs (Intel Xeon).", "LDA relaxation under constant forces in VASP, 2 runs (40 atoms): 489 to 925 s each on 32 vCPUs (AMD EPYC).", "LDA levels on a fine mesh in VASP (40 atoms): 621 s on 32 vCPUs (Intel Xeon).", "HSE06 single point in VASP, 3 runs (20 to 40 atoms): 344 to 1,319 s each on 32 vCPUs (AMD EPYC).", "dielectric-dependent hybrid single point in VASP (40 atoms): 1,117 s on 32 vCPUs (AMD EPYC).", "PBEsol relaxation in VASP, 8 runs (20 atoms): 161 to 265 s each on 16 vCPUs (AMD EPYC, Intel Xeon).", "PBEsol forces on displaced atoms in VASP, 4 runs (20 atoms): 767 to 845 s each on 16 vCPUs (AMD EPYC).", "r²SCAN+rVV10 relaxation in VASP, 3 runs (20 atoms): 574 to 1,272 s each on 16 vCPUs (AMD EPYC).", "PBEsol permittivity and Born charges by perturbation theory in VASP, 2 runs (20 atoms): 672 to 1,120 s each on 16 vCPUs (AMD EPYC, Intel Xeon).", "r²SCAN+rVV10 forces on displaced atoms in VASP, 6 runs (20 atoms): 474 to 859 s each on 16 vCPUs (AMD EPYC).", "LDA relaxation in VASP, 2 runs (20 atoms): 174 to 279 s each on 16 vCPUs (AMD EPYC, Intel Xeon).", "LDA forces on displaced atoms in VASP, 2 runs (20 atoms): 485 to 547 s each on 16 vCPUs (AMD EPYC).", "PBEsol levels on a fine mesh in VASP, 2 runs (20 atoms): 190 to 291 s each on 16 vCPUs (AMD EPYC)."]}